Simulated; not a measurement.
{"series": "On NiCl₂(10-14), one Ni atom takes one py after another", "what_changes": "their number", "about": "These values are gathered from the members' own records, and the series may have further members that aren't given here. A pair of members is compared in the methods that have both. The methods disagree on it if two put it in opposite orders, each by more than any stated margin, and it's otherwise too close to tell if one is within that margin. Signs are counted likewise. A percentage is null where the mean size is within the margin. Agreement between methods doesn't show that they're right.", "quantities": [{"quantity": "the energy to take up the last ligand, in eV", "methods_and_checks": ["A model of a step in thermal atomic layer etching. Materials and reagents are varied systematically, so this pair needn't be a known or workable etch. Each value is the energy of its equation's right side less the left, so a large positive one is a very unfavourable step. What isn't in square brackets is a gas. Each gas is the one written molecule, though some would condense or form dimers, as those of Al and Ga do strongly. Plane-wave PAW DFT, with no zero-point terms. Learned potentials proposed the structures, r²SCAN+rVV10 converged them, and any other method is a single point on those. RPBE has no dispersion term, so can put a state that dispersion binds, as it does a large adsorbed molecule, far too high. This sort of step hasn't been checked against measurements on surfaces. With two or more ligands on the atom, one search alone can miss a far lower form. "], "members": [{"member": "1", "note": "[surface] + pyridine → [Ni with 1 py]. py is pyridine.", "r²SCAN+rVV10": -1.44, "HSE06-D3(BJ)": -1.35, "rev-vdW-DF2": -1.3, "RPBE": -0.61, "ωB97M-V": -1.42}, {"member": "2", "note": "[Ni with 1 py] + pyridine → [Ni with 2 py]. With 2 py, a form with a ligand on a neighbouring atom may lie lower. With 2 py, 1 of the surface's own Cl has gone to a new site, and that state's energy includes this, on which the methods can differ much. py is pyridine. Its own record lists a doubt.", "HSE06-D3(BJ)": -0.25, "rev-vdW-DF2": -0.27, "ωB97M-V": -0.29}]}, {"quantity": "the energy for the atom to leave with its ligands, in eV", "methods_and_checks": ["A model of a step in thermal atomic layer etching. Materials and reagents are varied systematically, so this pair needn't be a known or workable etch. Each value is the energy of its equation's right side less the left, so a large positive one is a very unfavourable step. What isn't in square brackets is a gas. Each gas is the one written molecule, though some would condense or form dimers, as those of Al and Ga do strongly. Plane-wave PAW DFT, with no zero-point terms. Learned potentials proposed the structures, r²SCAN+rVV10 converged them, and any other method is a single point on those. RPBE has no dispersion term, so can put a state that dispersion binds, as it does a large adsorbed molecule, far too high. This sort of step hasn't been checked against measurements on surfaces. With two or more ligands on the atom, one search alone can miss a far lower form. "], "members": [{"member": "1", "note": "[Ni with 1 py] → [vacancy] + NiCl₂(py).", "r²SCAN+rVV10": 3.38, "HSE06-D3(BJ)": 3.21, "rev-vdW-DF2": 2.86, "RPBE": 1.13, "ωB97M-V": 3.43}, {"member": "2", "note": "[Ni with 2 py] → [vacancy] + NiCl₂(py)₂. With 2 py, a form with a ligand on a neighbouring atom may lie lower. With 2 py, 1 of the surface's own Cl has gone to a new site, and that state's energy includes this, on which the methods can differ much. In r²SCAN+rVV10 another spin of NiCl₂(py)₂ lies within 0.3 eV, which the other methods didn't calculate and may prefer. Its own record lists a doubt.", "r²SCAN+rVV10": 2.44, "HSE06-D3(BJ)": 2.26, "rev-vdW-DF2": 2.12, "ωB97M-V": 2.52}]}, {"quantity": "the energy of the whole removal from this site, in eV", "methods_and_checks": ["A model of a step in thermal atomic layer etching. Materials and reagents are varied systematically, so this pair needn't be a known or workable etch. Each value is the energy of its equation's right side less the left, so a large positive one is a very unfavourable step. What isn't in square brackets is a gas. Each gas is the one written molecule, though some would condense or form dimers, as those of Al and Ga do strongly. Plane-wave PAW DFT, with no zero-point terms. Learned potentials proposed the structures, r²SCAN+rVV10 converged them, and any other method is a single point on those. RPBE has no dispersion term, so can put a state that dispersion binds, as it does a large adsorbed molecule, far too high. This sort of step hasn't been checked against measurements on surfaces. With two or more ligands on the atom, one search alone can miss a far lower form. "], "members": [{"member": "1", "note": "[surface] + pyridine → [vacancy] + NiCl₂(py).", "r²SCAN+rVV10": 1.95, "HSE06-D3(BJ)": 1.86, "rev-vdW-DF2": 1.56, "RPBE": 0.52, "ωB97M-V": 2.01}, {"member": "2", "note": "[surface] + 2 pyridine → [vacancy] + NiCl₂(py)₂. In r²SCAN+rVV10 another spin of NiCl₂(py)₂ lies within 0.3 eV, which the other methods didn't calculate and may prefer. Its own record lists a doubt.", "r²SCAN+rVV10": 0.7, "HSE06-D3(BJ)": 0.66, "rev-vdW-DF2": 0.55, "RPBE": -0.08, "ωB97M-V": 0.8}], "agreement": {"margin": 0.03, "all methods but RPBE": {"on_each_member's_sign": {"agree": 2, "disagree": 0}, "on_each_pair's_order": {"agree": 1, "disagree": 0}}, "all methods": {"on_each_member's_sign": {"agree": 1, "disagree": 1}, "on_each_pair's_order": {"agree": 1, "disagree": 0}}, "HSE06-D3(BJ) against r²SCAN+rVV10": {"on_each_member's_sign": {"agree": 2, "disagree": 0}, "on_each_pair's_order": {"agree": 1, "disagree": 0}, "mean_difference": -0.065, "mean_absolute_difference_as_percent_of_the_mean_size": 4.9, "mean_absolute_difference_in_changes_between_members_as_percent_of_their_mean_size": 4.0}, "rev-vdW-DF2 against r²SCAN+rVV10": {"on_each_member's_sign": {"agree": 2, "disagree": 0}, "on_each_pair's_order": {"agree": 1, "disagree": 0}, "mean_difference": -0.27, "mean_absolute_difference_as_percent_of_the_mean_size": 20.4, "mean_absolute_difference_in_changes_between_members_as_percent_of_their_mean_size": 19.2}, "ωB97M-V against r²SCAN+rVV10": {"on_each_member's_sign": {"agree": 2, "disagree": 0}, "on_each_pair's_order": {"agree": 1, "disagree": 0}, "mean_difference": 0.08, "mean_absolute_difference_as_percent_of_the_mean_size": 6.0, "mean_absolute_difference_in_changes_between_members_as_percent_of_their_mean_size": 3.2}, "RPBE against r²SCAN+rVV10": {"on_each_member's_sign": {"agree": 1, "disagree": 1}, "on_each_pair's_order": {"agree": 1, "disagree": 0}, "mean_difference": -1.1, "mean_absolute_difference_as_percent_of_the_mean_size": 83.4, "mean_absolute_difference_in_changes_between_members_as_percent_of_their_mean_size": 52.0}}}, {"quantity": "the energy of the whole removal from the bulk crystal, in eV", "methods_and_checks": ["A model of a step in thermal atomic layer etching. Materials and reagents are varied systematically, so this pair needn't be a known or workable etch. Each value is the energy of its equation's right side less the left, so a large positive one is a very unfavourable step. What isn't in square brackets is a gas. Each gas is the one written molecule, though some would condense or form dimers, as those of Al and Ga do strongly. Plane-wave PAW DFT, with no zero-point terms. Learned potentials proposed the structures, r²SCAN+rVV10 converged them, and any other method is a single point on those. RPBE has no dispersion term, so can put a state that dispersion binds, as it does a large adsorbed molecule, far too high. This sort of step hasn't been checked against measurements on surfaces. With two or more ligands on the atom, one search alone can miss a far lower form. "], "members": [{"member": "1", "note": "[Ni's share of the crystal] + pyridine → NiCl₂(py).", "r²SCAN+rVV10": 1.14, "HSE06-D3(BJ)": 1.12, "RPBE": 0.01, "ωB97M-V": 1.17}, {"member": "2", "note": "[Ni's share of the crystal] + 2 pyridine → NiCl₂(py)₂. In r²SCAN+rVV10 another spin of NiCl₂(py)₂ lies within 0.3 eV, which the other methods didn't calculate and may prefer. Its own record lists a doubt.", "r²SCAN+rVV10": -0.11, "HSE06-D3(BJ)": -0.08, "rev-vdW-DF2": -0.17, "RPBE": -0.58, "ωB97M-V": -0.04}]}]}